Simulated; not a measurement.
{"formula": "PbHfCl6", "space_group": "P-31c", "property": "Bader charges", "method": {"name": "r²SCAN+rVV10, with Bader's analysis of the density", "program": "our DFT code", "known_error": "In our tests on over 100 crystals, our DFT code's and VASP's mean charges of an element differed by 0.01 e in the median, and by about 0.3 e at most, in perchlorates, where our DFT code's match a calculation with all the electrons."}, "notes": ["A Bader charge is not an oxidation state: in a salt it's usually smaller, and in an alloy it also counts how the atoms share the space.", "Our own script averages the atoms' charges, and gives any maximum of the density on a bond between two like atoms of a non-metal or metalloid to those atoms.", "The values leave out spin–orbit coupling.", "The remaining notes are on the crystal's structure and ground state.", "The gap of a halide in r²SCAN+rVV10 is typically 25 to 35% too narrow, by our tests.", "With spin–orbit coupling a gap in r²SCAN+rVV10 is usually too narrow, so it needn't be nearer the real one than the gap without."], "values": {"mean_charges_e": {"Pb": 1.36, "Hf": 2.49, "Cl": -0.64}, "mean_basin_volumes_Å3": {"Pb": 24.4, "Hf": 11.5, "Cl": 32.8}}, "structure": {"cell": {"a": 6.953, "c": 11.469}, "sites": [["Pb", "2a", 0, 0, 0.25], ["Hf", "2c", "1/3", "2/3", 0.25], ["Cl", "12i", 0.0456, 0.3787, 0.1255]], "relaxed_in": "r²SCAN+rVV10", "starting_structure": "a guess, made by putting other elements into another crystal's structure, and relaxing or resizing it with learned potentials"}, "ground_state": {"method": "r²SCAN+rVV10", "program": "our DFT code", "energy_above_hull_meV_per_atom": 15, "magnetic_order": "none"}, "notes_on_the_results": {"notes": ["The basins leave out 3% of the cell, where the density is under 0.001 electrons per bohr³."]}, "run_times": {"this_property": ["Our DFT code, r²SCAN+rVV10 single point with Bader charges (16 atoms, 81 k-points): 50 s on 4 vCPUs (Intel Xeon)."]}}